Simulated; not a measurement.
{"property": "wetting of a surface by a metal: the energies of its first pseudomorphic layers", "metal": "Au", "substrate": "Mg(0001)", "series": ["Whole layers on Mg(0001), by the metal", "Whole layers of Au, by the substrate"], "slab": "The slab was cut from the bulk crystal, and its lowest 2 atoms are held. Its cell has 8 atoms.", "method": "Plane-wave PAW DFT, with a dipole correction, a 15×15 k-mesh and 0.15 eV of Gaussian smearing, from which the energies are extrapolated to none. r²SCAN+rVV10 (cutoff 450 eV) chose the structures. PBEsol (420 eV), rev-vdW-DF2 (420 eV) and RPBE (420 eV) relaxed those again wherever they give a value, with no wider search. Each of these has its own lattice constant, with r²SCAN+rVV10's c/a. In the DFT code each final energy had a search for lower electronic states with collinear spins, which doesn't try every magnetic order. There is no spin–orbit, zero-point or thermal term, and no vibrations were calculated. The free atom is in each method's lowest state, which needn't be the real atom's.", "search": "Each layer has one atom in the face's smallest cell. It was relaxed from each deep hollow of the best stack so far. Each method then relaxed the best again from a shifted start with no symmetry, while the other places may be saddles. The buried layer began as the first, with its atom and the substrate's top one swapped. The face's smallest cell allows nothing with a longer period, such as a slightly denser or looser layer, a dislocation, a ripple, or an alloy or antiferromagnetic order within a layer, any of which could lie lower. The clean face is unreconstructed too, which favours wetting where the real one reconstructs.", "definitions": "A layer's energy is the best stack's with it less the best without it, for each atom, over the unstrained bulk metal. If the first is negative, a whole layer is lower than large islands on this bare surface, so the metal wets it in equilibrium. If it's positive, this pseudomorphic layer alone doesn't wet.", "known_errors": "This method missed our own mark against measurements. In r²SCAN+rVV10 the first layer's sign gave the observed growth in 29 of 35 pairs, and wrongly said 'wets' in 1 and 'does not wet' in 5, while guessing that metals alone are wetted gets 29. Most of the latter misses are cobalt's. Real growth needn't be in equilibrium, and no nitride or carbide was among those pairs. On twelve of their own faces, metals' layers, which should be zero, were within 0.04 eV of it (about 1% of their cohesive energies). The smallest cell can hold a layer that isn't stable. Growing a stack layer by layer can miss a lower one. ", "layers'_energies_over_the_bulk_metal_eV": {"layer 1": {"r²SCAN+rVV10": -0.12, "PBEsol": -0.18, "rev-vdW-DF2": -0.25, "RPBE": -0.43}, "layer 2": {"r²SCAN+rVV10": 0.24, "PBEsol": 0.26, "rev-vdW-DF2": 0.22, "RPBE": 0.18}, "layer 3": {"r²SCAN+rVV10": 0.14, "PBEsol": 0.14, "rev-vdW-DF2": 0.12, "RPBE": 0.1}}, "agreement_on_the_sign": {"layer 1": "all 4 methods agree", "layer 2": "all 4 methods agree", "layer 3": "all 4 methods agree"}, "first_layer's_change_of_the_surface_energy_J_per_m2": {"r²SCAN+rVV10": -0.22, "PBEsol": -0.32, "rev-vdW-DF2": -0.46, "RPBE": -0.76}, "first_layer's_binding_against_free_atoms_eV": {"r²SCAN+rVV10": 3.94, "PBEsol": 3.91, "rev-vdW-DF2": 3.62, "RPBE": 2.88}, "first_layer_buried_under_the_substrate's_top_layer_over_lying_on_it_eV": {"r²SCAN+rVV10": -0.53, "PBEsol": -0.55, "rev-vdW-DF2": -0.52, "RPBE": -0.34}, "free_atom's_unpaired_electrons": {"r²SCAN+rVV10": 1.0, "PBEsol": 1.0, "rev-vdW-DF2": 1.0, "RPBE": 1.0}, "bulk_metal_cohesive_energy_eV": {"r²SCAN+rVV10": 3.82, "PBEsol": 3.73, "rev-vdW-DF2": 3.37, "RPBE": 2.46}, "in_r²SCAN+rVV10": {"surface_cell_ang": [[3.177, 0.0], [1.588, 2.751]], "bulk_metal": "fcc, with a = 4.101 Å", "principal_strains_of_the_layers_percent": {"against its own fcc (111)": [9.6, 9.6]}, "clean_slab": {"work_function_eV": 3.81}, "with 1 layer": {"neighbours_beneath_from_the_first_layer_up": ["3 Mg at 2.67 Å, and straight above Mg at a depth of 4.52 Å"], "top_layer's_other_places_over_this_one_eV": {"3 Mg at 2.68 Å": 0.03}, "Hirshfeld_moments_from_the_first_layer_up_muB": [0.0], "top_layer's_d_band_centre_within_-10_to_8_eV_of_the_Fermi_level_eV": -4.06, "work_function_eV": 4.55, "atoms_ang": ["Mg 0.000 0.000 2.000", "Mg 3.177 1.834 4.570", "Mg 0.000 0.000 7.135", "Mg 3.177 1.834 9.695", "Mg 0.000 0.000 12.260", "Mg 3.177 1.834 14.827", "Mg 0.000 0.000 17.392", "Mg 3.177 1.834 19.968", "Au 4.765 2.751 21.915"]}, "with 2 layers": {"neighbours_beneath_from_the_first_layer_up": ["3 Mg at 2.69 Å, and straight above Mg at a depth of 4.53 Å", "3 Au at 2.84 Å"], "top_layer's_other_places_over_this_one_eV": {"3 Au at 2.84 Å, and straight above Mg at a depth of 4.14 Å": 0.01}, "Hirshfeld_moments_from_the_first_layer_up_muB": [0.0, 0.0], "top_layer's_d_band_centre_within_-10_to_8_eV_of_the_Fermi_level_eV": -3.28, "work_function_eV": 5.12, "atoms_ang": ["Mg 0.000 0.000 2.000", "Mg 3.177 1.834 4.570", "Mg 0.000 0.000 7.136", "Mg 3.177 1.834 9.696", "Mg 0.000 -0.001 12.258", "Mg 3.177 1.833 14.810", "Mg 0.000 -0.002 17.368", "Mg 3.177 1.832 19.935", "Au 4.765 2.749 21.902", "Au 6.354 3.666 24.070"]}, "with 3 layers": {"neighbours_beneath_from_the_first_layer_up": ["3 Mg at 2.71 Å, and straight above Mg at a depth of 4.57 Å", "3 Au at 2.83 Å", "3 Au at 2.79 Å, and straight above Mg at a depth of 6.25 Å"], "top_layer's_other_places_over_this_one_eV": {"3 Au at 2.80 Å, and straight above Au at a depth of 4.29 Å": 0.04}, "Hirshfeld_moments_from_the_first_layer_up_muB": [0.0, 0.0, 0.0], "top_layer's_d_band_centre_within_-10_to_8_eV_of_the_Fermi_level_eV": -3.39, "work_function_eV": 5.03, "atoms_ang": ["Mg 0.000 0.000 2.000", "Mg 3.177 1.834 4.570", "Mg 0.000 0.002 7.135", "Mg 3.177 1.838 9.690", "Mg 0.000 0.005 12.249", "Mg 3.177 1.841 14.805", "Mg 0.000 0.008 17.363", "Mg 3.177 1.843 19.936", "Au 4.765 2.760 21.936", "Au 6.354 3.677 24.093", "Au 7.942 4.594 26.190"]}, "with the buried layer": {"top_atoms_ang": ["Mg 3.177 1.834 14.834", "Mg 0.000 0.000 17.402", "Au 3.177 1.834 19.450", "Mg 4.765 2.751 21.532"]}}, "run_times": ["r²SCAN+rVV10 relaxation of a bulk metal in the DFT code, 2 runs (1 to 2 atoms): 8 to 15 s each on 8 vCPUs (AMD EPYC).", "r²SCAN+rVV10 relaxation of a clean slab (8 atoms): 35 s on 16 vCPUs (AMD EPYC).", "r²SCAN+rVV10 relaxation of whole layers, with the search for lower states, in the DFT code, 8 runs (9 to 11 atoms): 61 to 168 s each on 8 vCPUs (AMD EPYC).", "r²SCAN+rVV10 relaxation of whole layers from a shifted start, with no symmetry, in the DFT code, 4 runs (9 to 11 atoms): 41 to 151 s each on 8 vCPUs (AMD EPYC).", "PBEsol relaxation of a bulk metal in the DFT code, 2 runs (1 to 2 atoms): 7 s each on 8 vCPUs (AMD EPYC).", "PBEsol relaxation of a clean slab (8 atoms): 5 s on 16 vCPUs (AMD EPYC).", "PBEsol relaxation of whole layers, with the search for lower states, in the DFT code, 4 runs (9 to 11 atoms): 27 to 58 s each on 8 vCPUs (AMD EPYC).", "PBEsol relaxation of whole layers from a shifted start, with no symmetry, in the DFT code, 4 runs (9 to 11 atoms): 34 to 85 s each on 8 vCPUs (AMD EPYC).", "rev-vdW-DF2 relaxation of a bulk metal in the DFT code, 2 runs (1 to 2 atoms): 7 to 13 s each on 8 vCPUs (AMD EPYC).", "rev-vdW-DF2 relaxation of a clean slab (8 atoms): 8 s on 16 vCPUs (AMD EPYC).", "rev-vdW-DF2 relaxation of whole layers, with the search for lower states, in the DFT code, 4 runs (9 to 11 atoms): 53 to 115 s each on 8 vCPUs (AMD EPYC).", "rev-vdW-DF2 relaxation of whole layers from a shifted start, with no symmetry, in the DFT code, 4 runs (9 to 11 atoms): 22 to 50 s each on 8 vCPUs (AMD EPYC).", "RPBE relaxation of a bulk metal in the DFT code, 2 runs (1 to 2 atoms): 7 s each on 8 vCPUs (AMD EPYC).", "RPBE relaxation of a clean slab (8 atoms): 5 s on 16 vCPUs (AMD EPYC).", "RPBE relaxation of whole layers, with the search for lower states, in the DFT code, 4 runs (9 to 11 atoms): 73 to 134 s each on 8 vCPUs (AMD EPYC).", "RPBE relaxation of whole layers from a shifted start, with no symmetry, in the DFT code, 4 runs (9 to 11 atoms): 35 to 78 s each on 8 vCPUs (AMD EPYC).", "r²SCAN+rVV10 single point of a clean slab, with the search for lower states, in the DFT code (8 atoms): 29 s on 16 vCPUs (AMD EPYC).", "r²SCAN+rVV10 states of a free atom in the DFT code (1 atoms): 21 s on 8 vCPUs (AMD EPYC).", "PBEsol single point of a clean slab, with the search for lower states, in the DFT code (8 atoms): 26 s on 16 vCPUs (AMD EPYC).", "PBEsol states of a free atom in the DFT code (1 atoms): 10 s on 8 vCPUs (AMD EPYC).", "rev-vdW-DF2 single point of a clean slab, with the search for lower states, in the DFT code (8 atoms): 26 s on 16 vCPUs (AMD EPYC).", "rev-vdW-DF2 states of a free atom in the DFT code (1 atoms): 17 s on 8 vCPUs (AMD EPYC).", "RPBE single point of a clean slab, with the search for lower states, in the DFT code (8 atoms): 23 s on 16 vCPUs (AMD EPYC).", "RPBE states of a free atom in the DFT code (1 atoms): 9 s on 8 vCPUs (AMD EPYC)."]}